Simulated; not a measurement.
{"series": "Interstitial O at the dislocations of Ta", "what_changes": "the dislocation", "about": "These values are gathered from the members' own records, and the series may have further members that aren't given here. A pair of members is compared in the methods that have both. The methods disagree on it if two put it in opposite orders, each by more than any stated margin, and it's otherwise too close to tell if one is within that margin. Signs are counted likewise. A percentage is null where the mean size is within the margin. Agreement between methods doesn't show that they're right.", "quantities": [{"quantity": "the binding energy at the best place found, in eV (positive for attraction)", "methods_and_checks": ["Plane-wave PAW DFT, on periodic arrays of dislocations 1 to 4 nm apart. PBEsol relaxed the structures, or RPBE those of Fe, Co and Ni, and the other methods are single points. This kind of calculation narrowly missed its check against measurements. r²SCAN gave 9 of 13 bindings within a factor of 1.5 (median error 18%), while H in Al, N in Fe, O in Ta and Ag in Al were 36 to 70% too weak. Differences between like cases had 13 of 16 signs right, but a median error of 53%, where 50% was allowed. That covers only the hosts Al, Fe, Ni, Cu, Ag, Ta and W."], "members": [{"member": "1/2⟨111⟩ 71° mixed dislocation", "PBEsol": 0.27, "r²SCAN": 0.21, "RPBE": 0.24}, {"member": "1/2⟨111⟩ edge dislocation", "note": "Its record lists doubts.", "PBEsol": 0.3, "r²SCAN": 0.21, "RPBE": 0.24}, {"member": "1/2⟨111⟩ screw dislocation", "note": "Its record lists doubts.", "PBEsol": 0.3, "r²SCAN": 0.27, "RPBE": 0.28}, {"member": "⟨100⟩ edge dislocation", "PBEsol": 0.8, "r²SCAN": 0.72, "RPBE": 0.84}], "agreement": {"margin": 0.03, "all methods": {"on_each_member's_sign": {"agree": 4, "disagree": 0}, "on_each_pair's_order": {"agree": 3, "disagree": 0, "too_close_to_tell": 3}}, "r²SCAN against PBEsol": {"on_each_member's_sign": {"agree": 4, "disagree": 0}, "on_each_pair's_order": {"agree": 3, "disagree": 0, "too_close_to_tell": 3}, "mean_difference": -0.065, "mean_absolute_difference_as_percent_of_the_mean_size": 15.6, "mean_absolute_difference_in_changes_between_members_as_percent_of_their_mean_size": 12.6}, "RPBE against PBEsol": {"on_each_member's_sign": {"agree": 4, "disagree": 0}, "on_each_pair's_order": {"agree": 3, "disagree": 0, "too_close_to_tell": 3}, "mean_difference": -0.0175, "mean_absolute_difference_as_percent_of_the_mean_size": 9.0, "mean_absolute_difference_in_changes_between_members_as_percent_of_their_mean_size": 19.5}}}]}